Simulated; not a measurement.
{"capacitor": "A film of polar (Pca2₁) Hf₀.₅Zr₀.₅O₂ (001), 8 cation planes thick, at the polar bulk's lattice, between V-ended VN(111) electrodes, polarised upwards, with one O moved from the film's outermost layer into the electrode at the bottom face", "model": "It's a periodic stack at 0 K, which starts as one domain with abrupt, coherent interfaces, though the search may move their outermost anions. One slab of the electrode joins the film's top to the next image's bottom, which shorts the capacitor. The cell's area is 79.2 Å², each plane has 6 of the film's cations, and the electrodes are strained onto it. The alloy is one ordered arrangement, with the same composition in every layer, so its gap can differ from a random alloy's. Unless a change is named, the film starts stoichiometric, with each face ending in half of a plane of O, one for each outermost cation. Polarisation is counted from the cubic fluorite's, with every O kept between its two planes of cations.", "method": "Plane-wave PAW DFT in VASP 6.6.1 at 520 eV, with 2 irreducible k-points, Gaussian smearing of 0.15 eV and no spin. For each face the learned potential PET-MAD proposed structures, from a basin-hopping search of the registry and the outermost atoms' places, at one orientation of the electrode. Where it found several low ones, they were ranked by three DFT steps each, in a film of 6 cation planes whose middle was held as in the bulk. The whole stack's atoms and its third cell vector were then relaxed in r²SCAN+rVV10, with PET-MAD proposing the steps. Every other method is a single point on that structure. In that relaxed stack PET-MAD tried 18 anions to take, 24 places for the atom and 101 starts in which it takes the site of one of the electrode's own non-metal atoms, which goes to the face. After three DFT steps its best starts had 0.88 eV, 1.26 eV, 1.34 eV and 0.00 eV over the one that was relaxed in r²SCAN+rVV10, as a neutral cell. The defect repeats every 79 Å² (1.3×10¹⁴ cm⁻²), with its nearest image 5.2 Å away. A defect can trade electrons with the electrodes, and a charged one is then a sheet of charge, which can cost more than a dilute one would. No atom enters or leaves the cell. Where atoms took each other's sites, the defect is given where it ended. The emptied site is carried with the cation planes beside it. The bands' shifts are those of the electrostatic potential at the cations. A barrier is the distance from the Fermi level to the film's band edge, extrapolated to its outermost cations along the straight line of the electrostatic potential at its middle's atoms, whose slope is the field. In a polar (001) fluorite that line is fitted with a tail from each face, which falls to 31% a plane, so its field is the one that the middle would have without the faces' distortions. r²SCAN+rVV10's edges are those of a crystal that repeats the film's middle, on a Γ-centred mesh and without spin–orbit coupling. A layer's offset is null where it lacks a fifth or more of the bulk's anions. The outermost layer has the O on both sides of the outermost cations.", "known_errors": "Against measurements of which electrode takes more oxygen from Hf₀.₅Zr₀.₅O₂, three of four pairs are in the right order, which just misses our mark. TiN rightly comes before RuO₂, Mo and Pt, but W wrongly comes after Pt, by 0.3 eV (9%). Faces of nearly the same energy can have very different barriers, and the search can miss a lower one. Between HfO₂, Hf₀.₅Zr₀.₅O₂ and ZrO₂ on one electrode, beyond the usual shift between those films, 30% of the barriers differed by over 0.25 eV (14% of their mean), and the worst by 2.5 eV, which can reverse the change on switching. So such a difference may come from the face that was found, and not from the film or electrode.", "numerical_checks": "The relaxation took 9 DFT points, and left a largest force of 0.036 eV/Å. A single point with spin ended with moments of up to 1.54 µB, on V, and an energy 2.263 eV a cell lower.", "doubts": ["Some of these results are doubtful; see the notes after them."], "the_film's_bulk": {"lattice": "stress-free", "atoms_in_its_cell": 12, "that_cell's_r²SCAN+rVV10_edges_A": [5.245, 5.035, 5.057], "angles_deg": [90.0, 90.0, 90.0], "gaps_eV": {"r²SCAN+rVV10": 4.59, "PBEsol": 4.03, "LDA": 3.97, "RPBE": 4.14, "TASK": 5.33, "HSE06": 5.75}, "the_polar_phase's_r²SCAN+rVV10_polarisation_across_the_film_uC_per_cm2": 54.7, "its_PBEsol_optical_permittivity": 5.22}, "the_electrodes": {"crystal": "rock-salt VN", "face": "V-ended VN(111)", "r²SCAN+rVV10_bulk_a_b_c_A": [4.097, 4.097, 4.097], "principal_strains_to_fit_the_film_percent": [4.5, 4.3], "atomic_planes": 9, "atoms_in_its_first_plane": {"V": 10}}, "an_exchange_of_atoms": "The moved O has taken the site of one of the electrode's N, which ended 0.6 Å from the emptied site, at a height of -1.4 Å. So the energy is that of this exchange, which can be several eV under that of a vacancy and an interstitial.", "energy_to_make_it_eV": {"r²SCAN+rVV10": -0.13, "PBEsol": -0.09, "LDA": -0.08, "RPBE": -0.06, "the_methods_agree_in_sign": "yes", "PBEsol_on_a_finer_k-mesh": -0.08, "r²SCAN+rVV10_with_spin": 0.0}, "without_the_defect": {"outcome": "It stays polar, with 108% of the bulk's polarisation across its middle.", "r²SCAN+rVV10_barriers_at_the_bottom_and_top_eV": {"for_electrons": [1.2, 1.68], "for_holes": [3.42, 2.94]}, "r²SCAN+rVV10_upward_field_MV_per_cm": 2.7}, "r²SCAN+rVV10_surroundings": {"the_emptied_site": {"height_above_the_bottom_cation_plane_A": -1.42, "its_nearest_atoms_before_A": "V 2.01; V 2.07; V 2.09; Zr 2.12; O 2.74; N 2.80; O 2.85; O 2.86", "and_after_A": "N 0.62; V 1.63; Zr 2.06; V 2.13; V 2.43; N 2.74; Hf 2.76; O 2.81"}, "the_moved_or_added_atom": {"height_above_the_bottom_cation_plane_A": -5.92, "its_nearest_atoms_A": "V 2.16; V 2.25; V 2.26; V 2.27; V 2.28; V 2.37; N 2.85; N 2.86", "Bader_charge_e": -1.35, "depth_past_the_electrode's_first_plane_of_metal_A": 3.18}, "electrons_that_the_electrode's_own_atoms_gain_at_the_bottom_and_top_by_Bader": [-0.15, 0.13], "how_those_atoms_are_counted": "Some like atoms of neighbouring planes overlap in height. ", "cation_planes_from_the_bottom": {"height_A": [0.0, 2.49, 5.02, 7.55, 10.07, 12.59, 15.1, 17.6], "cations'_offset_above_their_layer's_anions_A": [null, 0.29, 0.3, 0.3, 0.31, 0.31, 0.31, null], "that_offset_in_the_bulk_A": [0.29, 0.29, 0.29, 0.29, 0.29, 0.29, 0.29, 0.29], "states_at_the_Fermi_level_per_eV_and_cation": [0.1, 0.0057, 0.00041, 4.1e-05, 5.9e-05, 0.00064, 0.0081, 0.14], "cations'_mean_Bader_charge_e": [2.34, 2.66, 2.67, 2.67, 2.67, 2.67, 2.66, 2.16], "that_offset_without_the_defect_A": [null, 0.3, 0.31, 0.31, 0.31, 0.32, 0.32, null], "the_defect's_shift_of_the_bands_against_the_Fermi_level_eV": [0.07, 0.1, 0.08, 0.06, 0.05, 0.04, 0.02, 0.0]}}, "r²SCAN+rVV10_structure": {"formula": "O96Hf24Zr24V50N40", "cell_A": [[5.245, 0.0, 0.0], [0.005, 15.105, 0.0], [-2.462, -4.25, 31.665]], "only_these_atoms_are_printed": "those within 4.5 Å of the defect", "the_emptied_site_x_y_z_A": [3.97, 7.48, -1.42], "atoms_x_y_z_A": "V 0.80 4.92 -9.49; V 0.69 7.89 -9.25; V 3.34 3.52 -9.20; N 4.27 1.89 -8.37; N 4.10 8.02 -8.30; N 1.51 3.43 -8.29; N 4.33 4.99 -8.25; N 1.63 6.39 -8.23; V 5.08 6.63 -7.26; V 2.60 4.84 -7.25; V 2.58 2.06 -7.19; V 4.95 3.27 -7.12; V 2.34 8.10 -7.08; N 0.80 1.95 -5.99; N 3.34 6.44 -5.97; N 0.64 7.84 -5.94; N 3.28 3.55 -5.92; O 0.75 4.89 -5.92; V 4.25 2.02 -5.04; V 4.19 7.90 -4.72; V 1.75 6.49 -4.69; V 4.10 5.00 -4.68; V 1.59 3.36 -4.66; N 5.07 9.51 -3.75; N 2.36 10.92 -3.75; N 2.32 8.03 -3.69; N 2.54 1.88 -3.68; N 5.16 6.36 -3.62; N 5.04 3.39 -3.62; N 2.49 5.00 -3.47; V 0.48 11.08 -2.78; V 0.75 1.86 -2.76; V 3.29 9.40 -2.75; V 0.73 4.83 -2.70; V 3.41 6.64 -2.69; V 3.31 3.43 -2.68; V 0.41 7.98 -2.63; O 4.15 11.00 -1.53; O 1.34 9.48 -1.48; N 4.07 8.10 -1.39; Hf 5.05 9.62 -0.05; Zr 2.50 7.33 0.01; Hf 5.07 4.70 0.02; O 3.39 5.69 0.71; O 0.76 6.32 0.72; O 3.40 10.62 0.84; O 1.36 8.70 1.19; O 4.02 8.28 1.27; Hf 0.16 7.32 2.51"}, "notes_on_the_results": {"doubts": ["An atom of N ended 0.6 Å from the emptied site, so the vacancy has changed its form.", "Atoms near the defect ended up to 6.2 Å from their sites, so the energy includes their moving, and it may be spread over several sites.", "Atoms of the film over 6 Å from the defect moved by up to 0.6 Å, so the energy includes a change in the film itself.", "At one face or both, the electrode's atoms moved by a median of up to 0.6 Å against the film, so the energy includes its sliding or rearranging."]}, "run_times": ["r²SCAN+rVV10 relaxation of the film's bulk crystal in VASP (12 atoms): 974 s on 32 vCPUs (AMD EPYC).", "r²SCAN+rVV10, PBEsol, LDA, RPBE, TASK band edges of the film's bulk crystal in VASP (12 atoms): 110 s on 32 vCPUs (AMD EPYC).", "HSE06 band edges of the film's bulk crystal in VASP (12 atoms): 2,856 s on 32 vCPUs (AMD EPYC).", "r²SCAN+rVV10 Berry phases and PBEsol optical permittivity of the film's bulk crystal in VASP (12 atoms): 1,084 s on 32 vCPUs (AMD EPYC).", "r²SCAN+rVV10 relaxation of an electrode's bulk crystal in VASP (8 atoms): 736 s on 16 vCPUs (AMD EPYC).", "search for an interface's structure with the learned potential PET-MAD, 2 runs (162 atoms): 911 to 1,078 s each on 32 vCPUs (AMD EPYC).", "first relaxation of a capacitor with the learned potential PET-MAD, 8 runs (198 to 234 atoms): 27 to 54 s each on 8 vCPUs (AMD EPYC, Intel Xeon).", "r²SCAN+rVV10 relaxation of a capacitor in VASP, with steps from PET-MAD, 15 runs (198 to 234 atoms): 2,829 to 10,480 s each on 32 vCPUs (AMD EPYC, Intel Xeon).", "search for a defect's site with the learned potential PET-MAD, 2 runs (234 atoms): 376 to 542 s each on 32 vCPUs (AMD EPYC, Intel Xeon).", "r²SCAN+rVV10 single point of a capacitor in VASP, with Bader charges by critic2, 2 runs (234 atoms): 2,748 to 3,870 s each on 32 vCPUs (Intel Xeon).", "PBEsol, LDA, RPBE single points of a capacitor in VASP, 2 runs (234 atoms): 2,052 to 2,553 s each on 32 vCPUs (AMD EPYC, Intel Xeon).", "PBEsol single point of a capacitor in VASP, 2 runs (234 atoms): 991 to 1,887 s each on 32 vCPUs (AMD EPYC, Intel Xeon).", "r²SCAN+rVV10 single point of a capacitor with spin in VASP, 2 runs (234 atoms): 3,086 to 6,081 s each on 32 vCPUs (AMD EPYC, Intel Xeon).", "single points of a capacitor in VASP, with no result: 3,105 s on 32 vCPUs (AMD EPYC).", "r²SCAN+rVV10 band edges and Berry phase of a crystal that repeats the film's middle in VASP (12 atoms): 90 s on 32 vCPUs (Intel Xeon)."]}